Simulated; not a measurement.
{"property": "nucleation of a metal on a surface: a small cluster, flat against heaped", "metal": "Zn", "atoms": 4, "substrate": "Si(111), with one CH₃ on each top Si atom", "series": ["Zn clusters on Si(111), with one CH₃ on each top Si atom, by the number of atoms", "Clusters of 4 atoms on Si(111), with one CH₃ on each top Si atom, by the metal", "Clusters of 4 Zn atoms, by the substrate"], "slab": "The slab was cut from the bulk crystal, with 3 bilayers and an H-capped back. The lowest bilayer and its H are held. Its cell has 99 atoms. A cluster on top may be only metastable, and bindings can't be compared between metals here.", "method": "Plane-wave PAW DFT, with a dipole correction, a 2×2 k-mesh and 0.03 eV of Gaussian smearing, from which the energies are extrapolated to none. r²SCAN+rVV10 (cutoff 510 eV) chose the structures. PBEsol (510 eV) and rev-vdW-DF2 (510 eV) relaxed those again wherever they give a value, with no wider search. All are on r²SCAN+rVV10's lattice. HSE06+D3(BJ) (510 eV) gives single points on r²SCAN+rVV10's structures. In the DFT code each final energy had a search for lower electronic states with collinear spins, which doesn't try every magnetic order. There is no spin–orbit, zero-point or thermal term, and no vibrations were calculated. The free atom is in each method's lowest state, which needn't be the real atom's.", "search": "The learned potentials PET-MAD-S v1.6.0 and PET-OMat-S v1.0.0 (with D3) and a third one relaxed 450 random, grown and altered starts, and any that split or came within 4.3 Å of its periodic image was dropped. r²SCAN+rVV10 at 450 eV on a 1×1 k-mesh shifted off Γ began to relax 15 of their low structures, and went on with 8, of which 4 had the full settings. A potential also chose some of the relaxations' steps, but every structure here ends on DFT's own forces (at most 0.06 eV/Å, or 0.08 in the other relaxed methods).", "definitions": "A cluster is heaped if an atom sits on top of others, or stands over 1.2 Å above one and clearly further from the slab, so an upright one counts. Any other is called flat, and can be tilted, puckered or even three-dimensional. Either may be a saddle. One under which a bond of the slab has parted counts apart, as reacted. Reactions, alloying and defects weren't searched for. But for their difference, the energies are of the lower of flat and heaped, and a positive binding is a gain.", "known_errors": "This method missed our own marks against measurements. In r²SCAN+rVV10, dimers' binding on metals had a median error of 47% (0.09 eV; always guessing the measured median gives 34%), too strong in 6 of 14, with the right sign in 10 of 11 changes over 0.1 eV. Lone atoms' binding, nearly all on metals, had a median error of 26% (0.53 eV; always guessing the measured median gives 15%), too strong in 21 of 26, with the right sign in 48 of 62 changes over 0.1 eV. Whether the flat cluster of six is the lower gave the observed wetting in 50 of 59 pairs, and wrongly said 'wets' in 9 and 'does not wet' in 0, while guessing that metals alone are wetted gets 50. No nitride, silica or passivated face was among these. A search of twice the effort from another seed, on 25 random pairs of this sort, ended over 0.1 eV lower for 8 of 129 structures and as much higher for 1 (by at most 1.2 eV, or 11% of that one's binding against free atoms). It found 6 forms that the first hadn't, and missed 3. With a denser mesh (and a metal one layer thicker) or a wider sheet, the binding per atom of 12 clusters of four against free atoms moved by at most 0.09 eV (2%). Heaped less flat moved by at most 0.11 eV (10% of its mean size), but for one case whose new search missed the lowest heap, by 2.0 eV.", "energies_eV": {"heaped less flat, for the whole cluster (positive if flat is lower)": {"r²SCAN+rVV10": -0.54, "PBEsol": -0.62, "rev-vdW-DF2": -0.3, "HSE06+D3(BJ)": -0.32}, "binding per atom, against lone adatoms": {"r²SCAN+rVV10": 0.33, "PBEsol": 0.37, "rev-vdW-DF2": 0.15, "HSE06+D3(BJ)": 0.14}, "binding of the last atom, against a lone adatom": {"r²SCAN+rVV10": 0.78, "PBEsol": 0.88, "rev-vdW-DF2": 0.38}, "energy per atom over the bulk metal": {"r²SCAN+rVV10": 1.24, "PBEsol": 1.17, "rev-vdW-DF2": 0.86}, "binding per atom, against free atoms": {"r²SCAN+rVV10": 0.44, "PBEsol": 0.41, "rev-vdW-DF2": 0.24, "HSE06+D3(BJ)": 0.34}, "binding against two clusters, of 2 and 2 atoms": {"r²SCAN+rVV10": 1.11, "PBEsol": 1.2, "rev-vdW-DF2": 0.51, "HSE06+D3(BJ)": 0.4}}, "agreement_on_the_sign": {"heaped less flat, for the whole cluster (positive if flat is lower)": "all 4 methods agree", "binding per atom, against lone adatoms": "all 4 methods agree"}, "structures_in_r²SCAN+rVV10": {"surface_cell_ang": [[11.53, 0.0], [-5.77, 9.99]], "flat": {"shape": "planar", "raised_atoms": 0, "distances_between_neighbours_ang": [2.65, 2.65, 2.65, 2.7], "each_atom's_nearest_in_the_slab_ang": ["H 2.86, H 3.11, H 3.25", "H 2.88, H 3.28", "H 2.85, H 3.27", "H 3.05, H 3.13, H 3.16, H 3.47"], "heights_over_the_clean_slab's_highest_atom_but_H_ang": [3.08, 3.16, 3.14, 3.1], "largest_move_of_a_slab_atom_but_H_ang": 0.03, "bader_charge_e": 0.06, "atoms'_Hirshfeld_moments_muB": [0.0, 0.0, 0.0, 0.0], "moment_of_the_cell_muB": 0.0, "highest_filled_and_lowest_empty_level_on_the_mesh_from_the_vacuum_eV": [-4.2, -2.96], "binding_within_the_cluster_lifted_off_and_frozen_eV": 0.68, "binding_of_that_frozen_cluster_to_the_slab_eV": 0.55, "distance_to_its_periodic_image_ang": 6.6, "atoms_from_its_middle_ang": ["Zn 0.38 -0.27 -0.04", "Zn -0.77 2.11 0.04", "Zn -2.26 -0.09 0.02", "Zn 2.65 -1.74 -0.02"], "nearest_slab_atoms_ang": ["H -2.06 0.43 -2.77", "H -0.44 -0.29 -2.77", "H -0.63 1.48 -2.77", "H 1.29 -1.83 -2.74", "H 1.78 0.43 -2.73", "H 3.71 -2.91 -2.73", "H 3.40 -0.28 -2.73", "H -2.56 -1.85 -2.72", "H -0.14 3.74 -2.73", "H -2.36 3.05 -2.73"]}, "heaped": {"shape": "three-dimensional", "raised_atoms": 1, "distances_between_neighbours_ang": [2.59, 2.59, 2.59, 2.61, 2.61, 2.61], "each_atom's_nearest_in_the_slab_ang": ["H 3.16, H 3.39, H 3.47", "H 3.17, H 3.37, H 3.48", "H 5.28", "H 3.16, H 3.35, H 3.45"], "heights_over_the_clean_slab's_highest_atom_but_H_ang": [3.35, 3.35, 5.48, 3.34], "largest_move_of_a_slab_atom_but_H_ang": 0.02, "bader_charge_e": 0.05, "atoms'_Hirshfeld_moments_muB": [0.0, 0.0, 0.0, 0.0], "moment_of_the_cell_muB": 0.0, "highest_filled_and_lowest_empty_level_on_the_mesh_from_the_vacuum_eV": [-4.12, -2.89], "binding_within_the_cluster_lifted_off_and_frozen_eV": 1.44, "binding_of_that_frozen_cluster_to_the_slab_eV": 0.32, "distance_to_its_periodic_image_ang": 8.9, "atoms_from_its_middle_ang": ["Zn -1.29 -0.76 -0.53", "Zn -0.01 1.50 -0.53", "Zn 0.01 0.00 1.60", "Zn 1.30 -0.74 -0.54"], "nearest_slab_atoms_ang": ["H 0.39 -1.29 -3.51", "H -1.32 0.27 -3.51", "H 0.89 0.97 -3.52", "H 2.51 0.27 -3.51", "H -1.52 2.02 -3.50", "H -1.02 -2.34 -3.51"]}}, "states_in_HSE06+D3(BJ)": {"flat": {"moment_of_the_cell_muB": 0.0, "highest_filled_and_lowest_empty_level_on_the_mesh_from_the_vacuum_eV": [-4.42, -2.75]}, "heaped": {"moment_of_the_cell_muB": 0.0, "highest_filled_and_lowest_empty_level_on_the_mesh_from_the_vacuum_eV": [-4.36, -2.7]}, "clean slab": {"band_edges_from_the_vacuum_on_a_3x3_mesh_through_Gamma_eV": [-4.23, -2.56]}, "D3's_part_of_heaped_less_flat_which_can_jump_with_coordination_eV": 0.21}, "lone_adatom": {"binding_against_the_free_atom_eV": {"r²SCAN+rVV10": 0.11, "PBEsol": 0.04, "rev-vdW-DF2": 0.09, "HSE06+D3(BJ)": 0.19}, "in_r²SCAN+rVV10": {"each_atom's_nearest_in_the_slab_ang": ["H 3.17, H 3.19, H 3.22, H 3.60, H 3.64"], "heights_over_the_clean_slab's_highest_atom_but_H_ang": [3.18], "largest_move_of_a_slab_atom_but_H_ang": 0.01, "bader_charge_e": 0.02, "atoms'_Hirshfeld_moments_muB": [0.0], "moment_of_the_cell_muB": 0.0, "highest_filled_and_lowest_empty_level_on_the_mesh_from_the_vacuum_eV": [-4.04, -2.81]}}, "free_atom's_unpaired_electrons": {"r²SCAN+rVV10": 0.0, "PBEsol": 0.0, "rev-vdW-DF2": 0.0, "HSE06+D3(BJ)": 0.0}, "bulk_metal_cohesive_energy_eV": {"r²SCAN+rVV10": 1.69, "PBEsol": 1.58, "rev-vdW-DF2": 1.1}, "clean_slab_in_r²SCAN+rVV10": {"band_edges_from_the_vacuum_on_a_3x3_mesh_through_Gamma_eV": [-3.96, -2.72]}, "other_runs": "Those of the lone adatom, the clean slab and the other references are in this pair's record of two atoms, and each smaller cluster's in its own.", "run_times": ["relaxations with a learned potential, and not DFT, 4 runs (103 atoms): 1 to 14 s each on one shared H100.", "search for a cluster's structures on the learned potential PET-MAD-S v1.6.0 (103 atoms): 323 s on 8 vCPUs (AMD EPYC).", "search for a cluster's structures on the learned potential PET-OMat-S v1.0.0 (103 atoms): 420 s on 8 vCPUs (Intel Xeon).", "r²SCAN+rVV10 points of a first look at a cluster (first steps chosen on PET-MAD-S v1.6.0, corrected to them), in the DFT code, 6 runs (103 atoms): 18 to 22 s each on one H100.", "r²SCAN+rVV10 points of a first look at a cluster (first steps chosen on PET-OMat-S v1.0.0, corrected to them), in the DFT code, 8 runs (103 atoms): 17 to 36 s each on one H100.", "r²SCAN+rVV10 points of a first look at a cluster, in the DFT code (103 atoms): 10 s on one H100.", "r²SCAN+rVV10 points that relax a cluster (first steps chosen on PET-OMat-S v1.0.0, corrected to them), in the DFT code, 4 runs (103 atoms): 15 to 27 s each on one H100.", "r²SCAN+rVV10 points that relax a cluster (first steps chosen on PET-MAD-S v1.6.0, corrected to them), in the DFT code, 3 runs (103 atoms): 15 to 18 s each on one H100.", "r²SCAN+rVV10 points that relax a cluster, with the search for lower states (first steps chosen on PET-MAD-S v1.6.0, corrected to them), in the DFT code, 3 runs (103 atoms): 23 to 52 s each on one H100.", "r²SCAN+rVV10 points that relax a cluster, with the search for lower states (first steps chosen on PET-OMat-S v1.0.0, corrected to them), in the DFT code (103 atoms): 24 s on one H100.", "PBEsol points that relax a cluster, with the search for lower states (first steps chosen on PET-MAD-S v1.6.0, corrected to them), in the DFT code, 2 runs (103 atoms): 20 to 22 s each on one H100.", "rev-vdW-DF2 points that relax a cluster, with the search for lower states (first steps chosen on PET-MAD-S v1.6.0, corrected to them), in the DFT code, 2 runs (103 atoms): 26 to 31 s each on one H100.", "HSE06+D3(BJ) single point of a cluster on its slab, with the search for lower states, in the DFT code, 2 runs (103 atoms): 30 to 31 s each on one H100.", "r²SCAN+rVV10 single points of a cluster lifted off its slab, with the search for lower states, in the DFT code, 2 runs (4 atoms): 9 to 10 s each on one H100."]}